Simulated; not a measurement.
{"series": "Adsorption of HNMe2 on F-ended (0001) faces of semiconductors", "what_changes": "the compound", "about": "These values are gathered from the members' own records, and the series may have further members that aren't given here. A pair of members is compared in the methods that have both. The methods disagree on it if two put it in opposite orders, each by more than any stated margin, and it's otherwise too close to tell if one is within that margin. Signs are counted likewise. A percentage is null where the mean size is within the margin. Agreement between methods doesn't show that they're right.", "quantities": [{"quantity": "adsorption energy, in eV", "methods_and_checks": ["Plane-wave PAW DFT, with one adsorbate in a periodic slab's cell. A learned potential proposed the poses, r²SCAN+rVV10 relaxed the best, and the other functionals took its lowest structure, which they relaxed again on metals and left as it was elsewhere, so another form may be lower in them. Each value is for the lowest structure found in which the adsorbate stays whole, counted from the clean slab and the free adsorbate, and is negative for binding. A member that reacted in every start, or in effect in its lowest structure, is missing. Reactions weren't searched for and no barrier was calculated, so a member with no remark on a lower product may be only metastable too. Members can also differ in their cell, as each one's coverage shows, and unlike surfaces in their slab's thickness and in how fully they're ended."], "members": [{"member": "AlN(0001), with three F for every four top Al atoms", "note": "1.0 per nm²; N bonded to the surface's Al at 2.00 Å, hydrogen-bonded, with 6 Al–F bonds of the slab opened; its class is unchecked against measurements", "r²SCAN+rVV10": -2.65, "rev-vdW-DF2": -2.28, "RPBE-D3": -2.4, "HSE06-D3": -2.69, "ωB97M-V": -2.51}, {"member": "GaN(0001), with three F for every four top Ga atoms", "note": "1.0 per nm²; N bonded to the surface's Ga at 2.02 Å, hydrogen-bonded, with 4 Ga–F bonds of the slab opened; its class is unchecked against measurements", "r²SCAN+rVV10": -2.41, "rev-vdW-DF2": -2.11, "RPBE-D3": -2.14, "HSE06-D3": -2.42, "ωB97M-V": -2.38}, {"member": "fluorinated wurtzite ZnO(0001), with 5.6 bridging F per nm²", "note": "0.9 per nm²; N bonded to the surface's Zn at 2.04 Å, hydrogen-bonded, with 4 Zn–F bonds of the slab opened; its class is unchecked against measurements", "r²SCAN+rVV10": -1.68, "rev-vdW-DF2": -1.55, "RPBE-D3": -1.71, "HSE06-D3": -1.7, "ωB97M-V": -1.62}], "agreement": {"margin": 0.05, "all methods": {"on_each_member's_sign": {"agree": 3, "disagree": 0}, "on_each_pair's_order": {"agree": 3, "disagree": 0}}, "rev-vdW-DF2 against r²SCAN+rVV10": {"on_each_member's_sign": {"agree": 3, "disagree": 0}, "on_each_pair's_order": {"agree": 3, "disagree": 0}, "mean_difference": 0.267, "mean_absolute_difference_as_percent_of_the_mean_size": 11.9, "mean_absolute_difference_in_changes_between_members_as_percent_of_their_mean_size": 24.7}, "RPBE-D3 against r²SCAN+rVV10": {"on_each_member's_sign": {"agree": 3, "disagree": 0}, "on_each_pair's_order": {"agree": 3, "disagree": 0}, "mean_difference": 0.163, "mean_absolute_difference_as_percent_of_the_mean_size": 8.2, "mean_absolute_difference_in_changes_between_members_as_percent_of_their_mean_size": 30.9}, "HSE06-D3 against r²SCAN+rVV10": {"on_each_member's_sign": {"agree": 3, "disagree": 0}, "on_each_pair's_order": {"agree": 3, "disagree": 0}, "mean_difference": -0.0233, "mean_absolute_difference_as_percent_of_the_mean_size": 1.0, "mean_absolute_difference_in_changes_between_members_as_percent_of_their_mean_size": 3.1}, "ωB97M-V against r²SCAN+rVV10": {"on_each_member's_sign": {"agree": 3, "disagree": 0}, "on_each_pair's_order": {"agree": 3, "disagree": 0}, "mean_difference": 0.0767, "mean_absolute_difference_as_percent_of_the_mean_size": 3.4, "mean_absolute_difference_in_changes_between_members_as_percent_of_their_mean_size": 11.3}}}]}